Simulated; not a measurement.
{"subject": "Segregation of Pd to the Σ13 (431)[-111] symmetric tilt boundary of Mo (bcc)", "series": ["Guests at the Σ13 (431)[-111] symmetric tilt boundary of Mo (bcc), in which the guest changes", "Pd at the grain boundaries of Mo (bcc), in which the boundary changes", "Pd at the Σ13 (431)[-111] symmetric tilt boundary of bcc metals, in which the host changes"], "method": "Plane-wave PAW r²SCAN, at a cutoff of 450 eV, with no spin–orbit coupling, zero-point energy or entropy. The periodic cell has 160 sites and one guest for every 1.01 nm² of the boundary, 10.3 Å from its images. Its size is fixed, and its second boundary, whose atoms are held, is 12.6 Å away. The learned potential PET-MAD proposed forms at the boundary from 21 starts. r²SCAN relaxed 6 of those forms, mostly the likeliest to be lowest. The perfect crystal, in a cell of 128 sites, was searched likewise. The starts had the guest both on sites and in holes, and an atom that it replaces goes to the perfect crystal. A guest beside a vacancy wasn't tried, and a large one may lie lower there. Relaxations ran to 0.015 eV/Å, looser than the program's default, on 4 k-points with a Gaussian smearing of 0.25 eV. Each energy is a single point on 24 k-points, at a smearing of 0.15 eV, with a search for lower electronic states, extrapolated to no smearing. In those the program solves a few k-points and interpolates to the rest, which isn't its default, and the search's trials take a coarser mesh. The other cells' meshes are about as dense. The other methods are such single points on r²SCAN's lowest structures, scaled to their own volume of Mo: PBEsol (360 eV, lengths × 0.9932) and RPBE (360 eV, lengths × 1.008). Neighbours are an element's atoms up to 1.25 times as far as its nearest. A segregation energy is a form's energy less that of the guest's lowest form in the perfect crystal, so a negative one means that the boundary binds it. Whether the guest would dissolve or precipitate isn't tested.", "known_errors": "In our tests on 14 cases in metals, twice the area moved the lowest segregation energy by 0.04 eV on average (6% of the mean size, and at most 0.20 eV), and the change in the work of separation by 0.05 eV on average (5% of the mean size, and at most 0.39 eV). Harder searches on other potentials found a form over 0.05 eV lower, in the bulk or at the boundary, in none of 40 random cases, and on the faces in 1 of 40.", "lab_check": "This sort missed its lab check, of segregation energies in metals. Differences between guests' enthalpies in one metal were off by 0.43 eV, or 139% of their measured size. The median of three of our higher-energy boundaries stood for a polycrystal. Ours is the lowest site's energy at 0 K, while a measurement is made hot, and averages over many sites.", "clean_boundary": {"method": "r²SCAN", "crystal": "bcc", "sigma": 13, "disorientation_deg": 27.8, "energy_J_m2": 1.931, "excess_volume_A": 0.25, "work_of_separation_J_m2": 4.53, "roomiest_hole_radius_A": 2.06, "roomiest_hole_radius_in_the_bulk_A": 1.76, "repeat_in_coincidence_cells": 1, "found_by": "A search of 2,399 trials on interatomic potentials, ranked by the learned PET-MAD, varied the grains' slide, the boundary's number of atoms and its repeat, at the crystal's composition. r²SCAN relaxed the lowest candidates, and this is the lowest of those that ended soundly, or the simplest that ties with it."}, "in_the_perfect_crystal": [{"form": "in place of Mo", "r²SCAN": {"site_without_the_guest": {"neighbours": "14 Mo at a mean 2.91 Å", "Voronoi_volume_A3": 15.6}, "guest_to_neighbours_A": {"Mo": [2.78, 2.78, 2.78, 2.78, 2.78, 2.78, 2.78, 2.78, 3.1, 3.1, 3.1, 3.1, 3.1, 3.11]}, "guest_Voronoi_volume_A3": 16.1, "largest_move_of_the_host_A": 0.05, "guest_Bader_charge_e": -0.88}}], "at_the_boundary": [{"form": "in place of Mo, 0.6 Å from the plane (the tightest site)", "such_places_per_nm2": 7.9, "r²SCAN": {"site_without_the_guest": {"neighbours": "10 Mo at a mean 2.78 Å", "Voronoi_volume_A3": 15.5}, "guest_to_neighbours_A": {"Mo": [2.52, 2.59, 2.7, 2.72, 2.77, 2.8, 2.9, 2.93, 2.95, 3.08, 3.13]}, "guest_Voronoi_volume_A3": 15.9, "largest_move_of_the_host_A": 0.17, "guest_Bader_charge_e": -1.04, "segregation_energy_eV": -0.86}}, {"form": "in place of Mo, 1.7 Å from the plane", "such_places_per_nm2": 7.9, "r²SCAN": {"site_without_the_guest": {"neighbours": "9 Mo at a mean 2.78 Å", "Voronoi_volume_A3": 16.4}, "guest_to_neighbours_A": {"Mo": [2.54, 2.66, 2.71, 2.73, 2.76, 2.88, 2.89, 2.9, 2.92, 3.07]}, "guest_Voronoi_volume_A3": 16.7, "largest_move_of_the_host_A": 0.22, "guest_Bader_charge_e": -0.9, "segregation_energy_eV": -0.59}}, {"form": "in place of Mo, 0.9 Å from the plane (the roomiest site)", "such_places_per_nm2": 7.9, "r²SCAN": {"site_without_the_guest": {"neighbours": "12 Mo at a mean 2.95 Å", "Voronoi_volume_A3": 17.7}, "guest_to_neighbours_A": {"Mo": [2.69, 2.78, 2.79, 2.82, 2.85, 2.96, 3.01, 3.01, 3.11, 3.11, 3.32, 3.32]}, "guest_Voronoi_volume_A3": 18.2, "largest_move_of_the_host_A": 0.1, "guest_Bader_charge_e": -0.7, "segregation_energy_eV": -0.57}}, {"form": "in place of Mo, 2.3 Å from the plane", "such_places_per_nm2": 7.9, "r²SCAN": {"site_without_the_guest": {"neighbours": "11 Mo at a mean 2.84 Å", "Voronoi_volume_A3": 16.2}, "guest_to_neighbours_A": {"Mo": [2.61, 2.69, 2.71, 2.73, 2.79, 2.86, 2.87, 2.88, 2.95, 3.12, 3.17, 3.19]}, "guest_Voronoi_volume_A3": 16.5, "largest_move_of_the_host_A": 0.11, "guest_Bader_charge_e": -0.87, "segregation_energy_eV": -0.55}}, {"form": "in place of Mo, 2.9 Å from the plane", "such_places_per_nm2": 7.9, "r²SCAN": {"site_without_the_guest": {"neighbours": "14 Mo at a mean 2.90 Å", "Voronoi_volume_A3": 15.5}, "guest_to_neighbours_A": {"Mo": [2.69, 2.72, 2.74, 2.74, 2.81, 2.82, 2.84, 2.85, 2.9, 3.02, 3.09, 3.13, 3.13, 3.23]}, "guest_Voronoi_volume_A3": 15.9, "largest_move_of_the_host_A": 0.12, "guest_Bader_charge_e": -0.86, "segregation_energy_eV": -0.21}}, {"form": "in place of Mo, 3.5 Å from the plane", "such_places_per_nm2": 7.9, "r²SCAN": {"site_without_the_guest": {"neighbours": "14 Mo at a mean 2.92 Å", "Voronoi_volume_A3": 15.9}, "guest_to_neighbours_A": {"Mo": [2.68, 2.71, 2.74, 2.8, 2.82, 2.86, 2.91, 2.91, 2.97, 3.02, 3.04, 3.2, 3.28, 3.3]}, "guest_Voronoi_volume_A3": 16.5, "largest_move_of_the_host_A": 0.28, "guest_Bader_charge_e": -0.86, "segregation_energy_eV": -0.17}}], "lowest_form": {"segregation_energy_eV": {"r²SCAN": -0.86, "PBEsol": -0.8, "RPBE": -0.76}, "agreement": "The methods agree on the sign. In r²SCAN, PBEsol and RPBE the boundary binds the guest. They span 0.10 eV, or 12% of the largest."}, "cohesion": {"method": "The cell is parted at the weakest cut that was found for the clean boundary (others may be as weak) by 13 Å of vacuum, with a dipole correction, and relaxed. The change in the work of separation is the guest's energy on the faces less that in its lowest form at the boundary (Rice and Wang's measure), so a positive one strengthens it and a negative one embrittles it. This is ideal brittle parting, with no plasticity, and it matters only as far as the guest gathers there. r²SCAN relaxed 3 of the potential's forms on the faces.", "lab_check": "This sort passed its lab check, of the sign of a guest's effect on cohesion in metals. Most of those measurements are loose, and the size of the change is unchecked.", "with_the_guest_in_its_lowest_form_on_or_just_under_either_face": {"form": "added, 0.6 Å beyond the outermost plane of a face", "r²SCAN": {"guest_to_neighbours_A": {"Mo": [2.59, 2.7, 2.73, 2.86, 3.14, 3.14]}, "largest_move_of_the_host_A": 0.08, "guest_Bader_charge_e": -0.63, "change_in_work_function_eV": 0.0, "segregation_energy_eV": -1.7}, "change_in_work_of_separation_eV_per_guest": {"r²SCAN": -0.84, "PBEsol": -0.76, "RPBE": -0.98}, "at_this_coverage": {"r²SCAN": {"J_m2": -0.13, "percent_of_the_clean_work": -2.9}}, "agreement": "The methods agree on the sign. In r²SCAN, PBEsol and RPBE it lowers the work of separation of the boundary. They span 0.22 eV, or 22% of the largest."}, "with_the_guest_left_where_that_cut_finds_it": {"form": "in place of Mo, in the outermost plane of a face", "r²SCAN": {"site_without_the_guest": {"neighbours": "8 Mo at a mean 2.80 Å"}, "guest_to_neighbours_A": {"Mo": [2.63, 2.73, 2.79, 2.8, 2.85, 3.01, 3.05, 3.06]}, "largest_move_of_the_host_A": 0.12, "guest_Bader_charge_e": -0.8, "change_in_work_function_eV": 0.03, "segregation_energy_eV": -1.69}, "change_in_work_of_separation_eV_per_guest": {"r²SCAN": -0.82, "PBEsol": -0.78, "RPBE": -0.91}, "at_this_coverage": {"r²SCAN": {"J_m2": -0.13, "percent_of_the_clean_work": -2.9}}, "agreement": "The methods agree on the sign. In r²SCAN, PBEsol and RPBE it lowers the work of this parting, which isn't the easiest. They span 0.13 eV, or 14% of the largest."}}, "structure": {"about": "The lowest form at the boundary, relaxed in r²SCAN, in Å, from the guest outwards. The boundary is normal to z.", "cell": [[10.915, 0.0, 0.0], [-4.548, 9.276, 0.0], [0.0, 0.0, 25.211]], "atoms": "Pd 0.00 0.00 0.00; Mo -0.69 -0.50 2.37; Mo 0.79 1.76 -1.73; Mo -1.06 -0.83 -2.34; Mo 0.76 -2.60 -0.30; Mo 2.77 0.04 0.01; Mo -2.80 0.03 -0.02; Mo 1.31 2.20 1.36; Mo 1.66 -0.81 -2.28; Mo -1.47 2.10 1.46; Mo -1.92 1.70 -1.70; Mo 2.04 -0.49 2.33; Mo -1.96 -2.50 -0.30; Mo -3.38 -0.50 2.33; Mo 0.35 -2.90 2.94; Mo 3.49 1.73 -1.70; Mo -0.14 0.99 -4.15; Mo -0.24 4.12 -1.10; Mo 0.30 1.35 4.05; Mo 3.47 -2.52 -0.30; Mo -0.17 -3.28 -2.85; Mo -3.77 -0.83 -2.34; Mo -2.37 -2.91 2.95; Mo -0.43 -4.60 1.22; Mo 3.99 2.16 1.51; Mo -2.43 1.36 4.06; Mo -4.22 2.13 1.51; Mo 2.50 4.16 -1.10; Mo 2.58 0.99 -4.16; Mo 2.56 -3.28 -2.84; Mo 0.77 -1.51 -4.75; Mo 1.24 -1.14 4.77; Mo 4.42 -0.82 -2.33; Mo -1.06 3.49 -3.55; Mo -1.50 -1.15 4.79; Mo 3.07 -2.91 2.93; Mo -2.88 0.99 -4.16; Mo -2.96 4.12 -1.11; Mo -0.54 3.80 3.53; Mo -2.90 -3.28 -2.86; Mo 3.02 1.36 4.05; Mo 1.67 3.50 -3.55; Mo -4.68 1.73 -1.72; Mo 2.30 -4.62 1.22; Mo 4.77 -0.49 2.33; Mo -1.95 -1.52 -4.78; Mo -5.46 0.02 0.00; Mo 2.17 3.82 3.54; Mo -3.16 -4.57 1.22; Mo 3.49 -1.51 -4.75; Mo -3.27 3.81 3.54; Mo -3.78 3.49 -3.54; Mo 3.96 -1.14 4.76; Mo -4.22 -1.14 4.77; Mo -0.58 -3.65 5.38; Mo -0.60 0.64 6.57; Mo 0.77 2.77 -6.02; Mo -5.15 1.36 4.06; Mo 6.20 -2.52 -0.31; Mo -1.07 0.28 -6.62; Mo -1.07 -4.00 -5.36; Mo 1.65 0.28 -6.61; Mo 5.28 -3.28 -2.85; Mo 2.15 -3.65 5.37; Mo -4.69 -1.51 -4.77; Mo 1.25 3.12 5.98; Mo 1.66 -4.00 -5.36; Mo -1.47 3.12 5.98; Mo 5.02 -4.59 1.22; Mo -1.96 2.76 -6.02; Mo 2.13 0.64 6.57; Mo -5.61 0.99 -4.16; Mo 5.81 -2.90 2.94; Mo -5.71 4.13 -1.11; Mo -3.31 -3.64 5.39; Mo -3.33 0.64 6.58; Mo 0.34 -1.87 7.25; Mo 3.50 2.77 -6.02; Mo -0.15 -2.22 -7.22; Mo -3.80 0.28 -6.62; Mo -2.39 -1.87 7.24; Mo 4.38 0.28 -6.62; Mo -4.21 3.13 5.98; Mo -6.01 3.83 3.55; Mo 2.58 -2.22 -7.22; Mo 4.38 -4.00 -5.36; Mo -2.88 -2.22 -7.22; Mo 3.06 -1.88 7.25; Mo -4.68 2.76 -6.02; Mo 4.88 -3.65 5.38; Mo 4.86 0.64 6.57; Mo -6.52 3.49 -3.55; Mo 0.32 2.41 8.44; Mo -0.12 2.04 -8.54; Mo 1.22 -4.36 7.84; Mo 0.73 -0.41 -9.05; Mo -1.52 -4.36 7.84; Mo -2.41 2.41 8.44; Mo -1.06 4.55 -7.83; Mo 1.23 -0.09 9.05; Mo 2.60 2.04 -8.54; Mo -1.50 -0.09 9.06; Mo 1.67 4.55 -7.84; Mo 5.30 -2.22 -7.22; Mo -2.85 2.04 -8.54; Mo -1.99 -0.41 -9.05; Mo 3.04 2.41 8.44; Mo 5.79 -1.87 7.25; Mo -6.94 3.13 5.98; Mo 3.46 -0.41 -9.05; Mo 7.12 -4.00 -5.36; Mo 3.94 -4.36 7.83; Mo -3.78 4.55 -7.83; Mo 3.96 -0.09 9.05; Mo -4.23 -0.09 9.05; Mo -0.57 -2.59 9.76; Mo -1.07 -2.96 -9.67; Mo -5.14 2.41 8.44; Mo -4.72 -0.41 -9.05; Mo 1.66 -2.96 -9.66; Mo 2.16 -2.60 9.76; Mo -5.58 2.04 -8.54; Mo -3.30 -2.59 9.76; Mo -3.80 -2.96 -9.66; Mo 4.38 -2.96 -9.66; Mo -0.61 1.67 10.88; Mo 0.87 3.91 -10.28; Mo -1.86 3.91 -10.28; Mo -6.51 4.54 -7.84; Mo 1.20 4.22 10.27; Mo 6.67 -4.36 7.83; Mo -1.53 4.22 10.27; Mo 2.12 1.67 10.88; Mo 4.89 -2.60 9.76; Mo -1.04 1.28 -11.10; Mo 1.68 1.28 -11.10; Mo -0.28 -1.27 -11.38; Mo -3.34 1.67 10.88; Mo 0.41 -0.73 11.50; Mo 2.45 -1.27 -11.38; Mo -2.32 -0.73 11.50; Mo -3.77 1.28 -11.10; Mo -3.01 -1.27 -11.38; Mo -4.26 4.22 10.27; Mo -4.59 3.91 -10.28; Mo 3.14 -0.73 11.50; Mo 4.41 1.28 -11.10; Mo 5.18 -1.27 -11.38; Mo -6.07 1.67 10.88; Mo -5.04 -0.73 11.50; Mo 1.23 -3.36 12.32; Mo -1.50 -3.36 12.32; Mo 0.18 3.37 12.60; Mo -6.99 4.22 10.27; Mo -7.32 3.91 -10.28; Mo -2.55 3.37 12.60; Mo 2.91 3.37 12.60; Mo 3.96 -3.36 12.32; Mo -5.28 3.37 12.60; Mo 6.69 -3.36 12.32"}, "run_times": ["relaxations with the learned potential PET-MAD, which propose the guest's sites, 3 runs (128 to 160 atoms): 97 to 129 s each on 16 vCPUs (AMD EPYC, Intel Xeon).", "r²SCAN relaxation, 12 runs (128 to 160 atoms): 177 to 2,688 s each on 8 vCPUs (AMD EPYC, AMD EPYC 9755, Intel Xeon).", "r²SCAN single point, with a search for lower electronic states, in the DFT code, 9 runs (128 to 160 atoms): 340 to 4,202 s each on 16 vCPUs (AMD EPYC, Intel Xeon).", "PBEsol stresses of the perfect crystal, for its lattice, in the DFT code (1 atoms): 5 s on 16 vCPUs (AMD EPYC).", "PBEsol single point, with a search for lower electronic states, in the DFT code (128 atoms): 266 s on 16 vCPUs (Intel Xeon).", "PBEsol single point, with a search for lower electronic states, in the DFT code (128 atoms): 25 s on one H200.", "RPBE stresses of the perfect crystal, for its lattice, in the DFT code (1 atoms): 4 s on 16 vCPUs (AMD EPYC).", "RPBE single point, with a search for lower electronic states, in the DFT code (128 atoms): 172 s on 16 vCPUs (AMD EPYC).", "RPBE single point, with a search for lower electronic states, in the DFT code (128 atoms): 15 s on one H200.", "PBEsol single point, with a search for lower electronic states, in the DFT code, 5 runs (160 to 161 atoms): 23 to 37 s each on one H100.", "RPBE single point, with a search for lower electronic states, in the DFT code, 5 runs (160 to 161 atoms): 25 to 40 s each on one H100.", "r²SCAN relaxation (160 atoms): 354 s on 16 vCPUs (AMD EPYC).", "r²SCAN relaxation, 4 runs (160 to 161 atoms): 17 to 31 s each on one H100.", "r²SCAN single point, with a search for lower electronic states, in the DFT code (160 atoms): 69 s on one H200.", "r²SCAN single point, with a search for lower electronic states, in the DFT code, 2 runs (160 to 161 atoms): 80 to 100 s each on one H100."]}